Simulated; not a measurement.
{"series": "On the (110) face of a rutile dioxide, SiF₄ hands one F to a metal atom, while the rest of it bonds to an O atom", "what_changes": "the compound", "about": "These values are gathered from the members' own records, and the series may have further members that aren't given here. A pair of members is compared in the methods that have both. The methods disagree on it if two put it in opposite orders, each by more than any stated margin, and it's otherwise too close to tell if one is within that margin. Signs are counted likewise. A percentage is null where the mean size is within the margin. Agreement between methods doesn't show that they're right.", "quantities": [{"quantity": "the barrier from the lowest earlier minimum on the surface to the saddle, in eV", "methods_and_checks": ["A model of a step in thermal atomic layer etching. Materials and reagents are varied systematically, so this pair needn't be a known or workable etch. A star marks what is bound to the surface. Each gas is the one written molecule, though some would condense or form dimers, as those of Al and Ga do strongly. Plane-wave PAW DFT on slabs in the DFT code, with no zero-point terms. A learned potential proposed the structures, r²SCAN+rVV10 converged them, and any other method is a single point on those. This sort of step hasn't been checked against measurements on surfaces. RPBE has no dispersion term, so can put a state that dispersion binds, as it does a large adsorbed molecule, far too high. The methods' agreement is therefore also counted without it. A search with twice the effort and another seed led DFT to a highest saddle or a product over 0.1 eV lower in 8 of 28 repeated cases (by up to 1.19 eV), and to another sort of outcome in 3. On bare oxides alone, it found a lower one in 4 of 7. Products in which the halogen has also taken the site of one of the surface's O weren't sought, so the series leave out the few that turned up. "], "members": [{"member": "SnO₂", "note": "O* + SiF₄ → O–SiF₃* + F*. Si goes to a bridging O that isn't bonded to that Sn atom. The Si–O bond forms before the path's start. Any barrier on the way into that adduct is unknown. Its own record lists a doubt.", "r²SCAN+rVV10": 0.01, "HSE06-D3(BJ)": 0.0, "rev-vdW-DF2": 0.0, "RPBE": 0.0, "ωB97M-V": 0.0}, {"member": "TiO₂", "note": "O* + SiF₄ → O–SiF₃* + F*. Si goes to a bridging O that isn't bonded to that Ti atom. Its own record lists a doubt.", "r²SCAN+rVV10": 0.38, "HSE06-D3(BJ)": 0.36, "rev-vdW-DF2": 0.41, "RPBE": 0.57, "ωB97M-V": 0.37}], "agreement": {"margin": 0.03, "all methods but RPBE": {"on_each_member's_sign": {"agree": 1, "disagree": 0, "too_close_to_tell": 1}, "on_each_pair's_order": {"agree": 1, "disagree": 0}}, "all methods": {"on_each_member's_sign": {"agree": 1, "disagree": 0, "too_close_to_tell": 1}, "on_each_pair's_order": {"agree": 1, "disagree": 0}}, "HSE06-D3(BJ) against r²SCAN+rVV10": {"on_each_member's_sign": {"agree": 1, "disagree": 0, "too_close_to_tell": 1}, "on_each_pair's_order": {"agree": 1, "disagree": 0}, "mean_difference": -0.015, "mean_absolute_difference_as_percent_of_the_mean_size": 7.7, "mean_absolute_difference_in_changes_between_members_as_percent_of_their_mean_size": 2.7}, "rev-vdW-DF2 against r²SCAN+rVV10": {"on_each_member's_sign": {"agree": 1, "disagree": 0, "too_close_to_tell": 1}, "on_each_pair's_order": {"agree": 1, "disagree": 0}, "mean_difference": 0.01, "mean_absolute_difference_as_percent_of_the_mean_size": 10.3, "mean_absolute_difference_in_changes_between_members_as_percent_of_their_mean_size": 10.8}, "ωB97M-V against r²SCAN+rVV10": {"on_each_member's_sign": {"agree": 1, "disagree": 0, "too_close_to_tell": 1}, "on_each_pair's_order": {"agree": 1, "disagree": 0}, "mean_difference": -0.01, "mean_absolute_difference_as_percent_of_the_mean_size": 5.1, "mean_absolute_difference_in_changes_between_members_as_percent_of_their_mean_size": 0.0}, "RPBE against r²SCAN+rVV10": {"on_each_member's_sign": {"agree": 1, "disagree": 0, "too_close_to_tell": 1}, "on_each_pair's_order": {"agree": 1, "disagree": 0}, "mean_difference": 0.09, "mean_absolute_difference_as_percent_of_the_mean_size": 51.3, "mean_absolute_difference_in_changes_between_members_as_percent_of_their_mean_size": 54.1}}}, {"quantity": "the largest rise on the whole way from the reactants to the products, any desorption included, in eV", "methods_and_checks": ["A model of a step in thermal atomic layer etching. Materials and reagents are varied systematically, so this pair needn't be a known or workable etch. A star marks what is bound to the surface. Each gas is the one written molecule, though some would condense or form dimers, as those of Al and Ga do strongly. Plane-wave PAW DFT on slabs in the DFT code, with no zero-point terms. A learned potential proposed the structures, r²SCAN+rVV10 converged them, and any other method is a single point on those. This sort of step hasn't been checked against measurements on surfaces. RPBE has no dispersion term, so can put a state that dispersion binds, as it does a large adsorbed molecule, far too high. The methods' agreement is therefore also counted without it. A search with twice the effort and another seed led DFT to a highest saddle or a product over 0.1 eV lower in 8 of 28 repeated cases (by up to 1.19 eV), and to another sort of outcome in 3. On bare oxides alone, it found a lower one in 4 of 7. Products in which the halogen has also taken the site of one of the surface's O weren't sought, so the series leave out the few that turned up. "], "members": [{"member": "SnO₂", "note": "O* + SiF₄ → O–SiF₃* + F*. Si goes to a bridging O that isn't bonded to that Sn atom. The Si–O bond forms before the path's start. Any barrier on the way into that adduct is unknown. Its own record lists a doubt.", "r²SCAN+rVV10": 0.01, "HSE06-D3(BJ)": 0.0, "rev-vdW-DF2": 0.0, "RPBE": 0.25, "ωB97M-V": 0.0}, {"member": "TiO₂", "note": "O* + SiF₄ → O–SiF₃* + F*. Si goes to a bridging O that isn't bonded to that Ti atom. Its own record lists a doubt.", "r²SCAN+rVV10": 0.38, "HSE06-D3(BJ)": 0.36, "rev-vdW-DF2": 0.41, "RPBE": 0.83, "ωB97M-V": 0.37}], "agreement": {"margin": 0.03, "all methods but RPBE": {"on_each_member's_sign": {"agree": 1, "disagree": 0, "too_close_to_tell": 1}, "on_each_pair's_order": {"agree": 1, "disagree": 0}}, "all methods": {"on_each_member's_sign": {"agree": 1, "disagree": 0, "too_close_to_tell": 1}, "on_each_pair's_order": {"agree": 1, "disagree": 0}}, "HSE06-D3(BJ) against r²SCAN+rVV10": {"on_each_member's_sign": {"agree": 1, "disagree": 0, "too_close_to_tell": 1}, "on_each_pair's_order": {"agree": 1, "disagree": 0}, "mean_difference": -0.015, "mean_absolute_difference_as_percent_of_the_mean_size": 7.7, "mean_absolute_difference_in_changes_between_members_as_percent_of_their_mean_size": 2.7}, "rev-vdW-DF2 against r²SCAN+rVV10": {"on_each_member's_sign": {"agree": 1, "disagree": 0, "too_close_to_tell": 1}, "on_each_pair's_order": {"agree": 1, "disagree": 0}, "mean_difference": 0.01, "mean_absolute_difference_as_percent_of_the_mean_size": 10.3, "mean_absolute_difference_in_changes_between_members_as_percent_of_their_mean_size": 10.8}, "ωB97M-V against r²SCAN+rVV10": {"on_each_member's_sign": {"agree": 1, "disagree": 0, "too_close_to_tell": 1}, "on_each_pair's_order": {"agree": 1, "disagree": 0}, "mean_difference": -0.01, "mean_absolute_difference_as_percent_of_the_mean_size": 5.1, "mean_absolute_difference_in_changes_between_members_as_percent_of_their_mean_size": 0.0}, "RPBE against r²SCAN+rVV10": {"on_each_member's_sign": {"agree": 1, "disagree": 0, "too_close_to_tell": 1}, "on_each_pair's_order": {"agree": 1, "disagree": 0}, "mean_difference": 0.345, "mean_absolute_difference_as_percent_of_the_mean_size": 176.9, "mean_absolute_difference_in_changes_between_members_as_percent_of_their_mean_size": 56.8}}}, {"quantity": "the saddle's energy from the gas, in eV", "methods_and_checks": ["A model of a step in thermal atomic layer etching. Materials and reagents are varied systematically, so this pair needn't be a known or workable etch. A star marks what is bound to the surface. Each gas is the one written molecule, though some would condense or form dimers, as those of Al and Ga do strongly. Plane-wave PAW DFT on slabs in the DFT code, with no zero-point terms. A learned potential proposed the structures, r²SCAN+rVV10 converged them, and any other method is a single point on those. This sort of step hasn't been checked against measurements on surfaces. RPBE has no dispersion term, so can put a state that dispersion binds, as it does a large adsorbed molecule, far too high. The methods' agreement is therefore also counted without it. A search with twice the effort and another seed led DFT to a highest saddle or a product over 0.1 eV lower in 8 of 28 repeated cases (by up to 1.19 eV), and to another sort of outcome in 3. On bare oxides alone, it found a lower one in 4 of 7. Products in which the halogen has also taken the site of one of the surface's O weren't sought, so the series leave out the few that turned up. "], "members": [{"member": "SnO₂", "note": "O* + SiF₄ → O–SiF₃* + F*. Si goes to a bridging O that isn't bonded to that Sn atom. The Si–O bond forms before the path's start. Any barrier on the way into that adduct is unknown. Its own record lists a doubt.", "r²SCAN+rVV10": -0.97, "HSE06-D3(BJ)": -0.89, "rev-vdW-DF2": -0.6, "RPBE": 0.24, "ωB97M-V": -1.0}, {"member": "TiO₂", "note": "O* + SiF₄ → O–SiF₃* + F*. Si goes to a bridging O that isn't bonded to that Ti atom. Its own record lists a doubt.", "r²SCAN+rVV10": -0.33, "HSE06-D3(BJ)": -0.29, "rev-vdW-DF2": -0.07, "RPBE": 0.83, "ωB97M-V": -0.31}], "agreement": {"margin": 0.03, "all methods but RPBE": {"on_each_member's_sign": {"agree": 2, "disagree": 0}, "on_each_pair's_order": {"agree": 1, "disagree": 0}}, "all methods": {"on_each_member's_sign": {"agree": 0, "disagree": 2}, "on_each_pair's_order": {"agree": 1, "disagree": 0}}, "HSE06-D3(BJ) against r²SCAN+rVV10": {"on_each_member's_sign": {"agree": 2, "disagree": 0}, "on_each_pair's_order": {"agree": 1, "disagree": 0}, "mean_difference": 0.06, "mean_absolute_difference_as_percent_of_the_mean_size": 9.2, "mean_absolute_difference_in_changes_between_members_as_percent_of_their_mean_size": 6.2}, "rev-vdW-DF2 against r²SCAN+rVV10": {"on_each_member's_sign": {"agree": 2, "disagree": 0}, "on_each_pair's_order": {"agree": 1, "disagree": 0}, "mean_difference": 0.315, "mean_absolute_difference_as_percent_of_the_mean_size": 48.5, "mean_absolute_difference_in_changes_between_members_as_percent_of_their_mean_size": 17.2}, "ωB97M-V against r²SCAN+rVV10": {"on_each_member's_sign": {"agree": 2, "disagree": 0}, "on_each_pair's_order": {"agree": 1, "disagree": 0}, "mean_difference": -0.005, "mean_absolute_difference_as_percent_of_the_mean_size": 3.8, "mean_absolute_difference_in_changes_between_members_as_percent_of_their_mean_size": 7.8}, "RPBE against r²SCAN+rVV10": {"on_each_member's_sign": {"agree": 0, "disagree": 2}, "on_each_pair's_order": {"agree": 1, "disagree": 0}, "mean_difference": 1.19, "mean_absolute_difference_as_percent_of_the_mean_size": 182.3, "mean_absolute_difference_in_changes_between_members_as_percent_of_their_mean_size": 7.8}}}, {"quantity": "the adsorption energy, in eV", "methods_and_checks": ["A model of a step in thermal atomic layer etching. Materials and reagents are varied systematically, so this pair needn't be a known or workable etch. A star marks what is bound to the surface. Each gas is the one written molecule, though some would condense or form dimers, as those of Al and Ga do strongly. Plane-wave PAW DFT on slabs in the DFT code, with no zero-point terms. A learned potential proposed the structures, r²SCAN+rVV10 converged them, and any other method is a single point on those. This sort of step hasn't been checked against measurements on surfaces. RPBE has no dispersion term, so can put a state that dispersion binds, as it does a large adsorbed molecule, far too high. The methods' agreement is therefore also counted without it. A search with twice the effort and another seed led DFT to a highest saddle or a product over 0.1 eV lower in 8 of 28 repeated cases (by up to 1.19 eV), and to another sort of outcome in 3. On bare oxides alone, it found a lower one in 4 of 7. Products in which the halogen has also taken the site of one of the surface's O weren't sought, so the series leave out the few that turned up. "], "members": [{"member": "SnO₂", "note": "O* + SiF₄ → O–SiF₃* + F*. The gas is bound as an adduct, by its Si to the surface's O. Its own record lists a doubt.", "r²SCAN+rVV10": -0.98, "HSE06-D3(BJ)": -0.9, "rev-vdW-DF2": -0.6, "RPBE": 0.25, "ωB97M-V": -1.0}, {"member": "TiO₂", "note": "O* + SiF₄ → O–SiF₃* + F*. Its own record lists a doubt.", "r²SCAN+rVV10": -0.71, "HSE06-D3(BJ)": -0.66, "rev-vdW-DF2": -0.48, "RPBE": 0.26, "ωB97M-V": -0.69}], "agreement": {"margin": 0.03, "all methods but RPBE": {"on_each_member's_sign": {"agree": 2, "disagree": 0}, "on_each_pair's_order": {"agree": 1, "disagree": 0}}, "all methods": {"on_each_member's_sign": {"agree": 0, "disagree": 2}, "on_each_pair's_order": {"agree": 0, "disagree": 0, "too_close_to_tell": 1}}, "HSE06-D3(BJ) against r²SCAN+rVV10": {"on_each_member's_sign": {"agree": 2, "disagree": 0}, "on_each_pair's_order": {"agree": 1, "disagree": 0}, "mean_difference": 0.065, "mean_absolute_difference_as_percent_of_the_mean_size": 7.7, "mean_absolute_difference_in_changes_between_members_as_percent_of_their_mean_size": 11.1}, "rev-vdW-DF2 against r²SCAN+rVV10": {"on_each_member's_sign": {"agree": 2, "disagree": 0}, "on_each_pair's_order": {"agree": 1, "disagree": 0}, "mean_difference": 0.305, "mean_absolute_difference_as_percent_of_the_mean_size": 36.1, "mean_absolute_difference_in_changes_between_members_as_percent_of_their_mean_size": 55.6}, "ωB97M-V against r²SCAN+rVV10": {"on_each_member's_sign": {"agree": 2, "disagree": 0}, "on_each_pair's_order": {"agree": 1, "disagree": 0}, "mean_difference": 0.0, "mean_absolute_difference_as_percent_of_the_mean_size": 2.4, "mean_absolute_difference_in_changes_between_members_as_percent_of_their_mean_size": 14.8}, "RPBE against r²SCAN+rVV10": {"on_each_member's_sign": {"agree": 0, "disagree": 2}, "on_each_pair's_order": {"agree": 0, "disagree": 0, "too_close_to_tell": 1}, "mean_difference": 1.1, "mean_absolute_difference_as_percent_of_the_mean_size": 130.2, "mean_absolute_difference_in_changes_between_members_as_percent_of_their_mean_size": 96.3}}}, {"quantity": "the reaction energy, in eV", "methods_and_checks": ["A model of a step in thermal atomic layer etching. Materials and reagents are varied systematically, so this pair needn't be a known or workable etch. A star marks what is bound to the surface. Each gas is the one written molecule, though some would condense or form dimers, as those of Al and Ga do strongly. Plane-wave PAW DFT on slabs in the DFT code, with no zero-point terms. A learned potential proposed the structures, r²SCAN+rVV10 converged them, and any other method is a single point on those. This sort of step hasn't been checked against measurements on surfaces. RPBE has no dispersion term, so can put a state that dispersion binds, as it does a large adsorbed molecule, far too high. The methods' agreement is therefore also counted without it. A search with twice the effort and another seed led DFT to a highest saddle or a product over 0.1 eV lower in 8 of 28 repeated cases (by up to 1.19 eV), and to another sort of outcome in 3. On bare oxides alone, it found a lower one in 4 of 7. Products in which the halogen has also taken the site of one of the surface's O weren't sought, so the series leave out the few that turned up. "], "members": [{"member": "SnO₂", "note": "O* + SiF₄ → O–SiF₃* + F*. It's to the lowest product that was found, and not the path's own. Its own record lists a doubt. r²SCAN+rVV10 chose that product, and in RPBE the path's own is lower.", "r²SCAN+rVV10": -1.93, "HSE06-D3(BJ)": -1.87, "rev-vdW-DF2": -1.45, "ωB97M-V": -2.02}, {"member": "TiO₂", "note": "O* + SiF₄ → O–SiF₃* + F*. Its own record lists a doubt.", "r²SCAN+rVV10": -1.62, "HSE06-D3(BJ)": -1.62, "rev-vdW-DF2": -1.32, "RPBE": -0.41, "ωB97M-V": -1.69}]}]}